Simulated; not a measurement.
{"material": "P4/nmm ZrSiS(001) on Ama2 Sr₂SnS₄(100)", "family": "metals on semiconductors and insulators", "design": {"substrate": "Sr2SnS4", "film": "ZrSiS", "fit": 1}, "method": "One abrupt interface between two stoichiometric slabs in vacuum, at 0 K, with the film strained to the substrate. Indices are on the axes of each space group's standard setting. Each crystal was relaxed beforehand in r²SCAN+rVV10 in VASP. The learned potential PET-MAD ranked its faces and endings, and with D3 chose the arrangement, and but for magnetic metals and some other magnets set the film's thinning and inner displacements and each slab's far face, which DFT holds as they are. r²SCAN+rVV10 in our DFT code (PAW, 480 eV, dipole correction) relaxed up to 6 Å on each side of the interface, and the same atoms of each slab alone, for up to three pairs of endings. The values are those of the pair with the highest work of separation less the cost of its two cuts, which is the potential's less what the bare slabs gain in DFT. Band edges are those of the unstrained bulk crystals in HSE06, plus any spin–orbit shift from r²SCAN in VASP, lined up by the atoms' potentials in each slab's middle, and followed to the interface along any field there.", "check_against_measurements": {"summary": "The barriers were compared with published measurements on 249 pairs, whatever face was measured and with a pair's two barriers related by its measured gap, and were 0.45 eV off for electrons and 0.53 for holes (root mean square), with the largest misses on wide gaps. Their differences between two substrates under one metal beat predicting none, though for electrons only narrowly without the gaps of over 5 eV, but those between two metals on one substrate didn't: they were 0.44 eV off against 0.38, though 70% of those measured at 0.2 eV or more had the right sign. The works were compared with those of 62 pairs, mostly from liquid drops on ceramics or glass and then raised by 28% (the median by which the solid metals' calculated surface energies exceed their liquids' measured surface tensions), and were 0.76 J/m² too high on average, most of all on nitrides, SiC and diamond, and their differences were worse than predicting none (1.04 against 0.54 J/m²). The dipole is unchecked. Where two metals' barriers were calculated to differ by 0.65 eV or more, the measured difference was typically a third of that, so a ranking of metals is the calculation's, and may not hold in real contacts. The 25 electron barriers that were calculated at 0.6 eV or less, with 1.5 eV or more for holes, were 0.5 eV too low on average. About a fifth of the library was added after this comparison: most of its magnets, ordered alloys and semimetals, every crystal of over 24 atoms, and those with Pr, Nd or a noble gas. Eleven electron barriers with those metals, seven of them Cr's, were then 0.77 eV off, or 0.43 without Cr on BN, which was 2.2 eV too low. Three more were stopped unfinished.", "properties": {"electron barrier": {"bar": "missed, with an error in a change of substrate of 0.63 eV, against a bar of 0.40 and 1.31 for predicting no change", "least_change_taken_as_resolved": "0.65 eV"}, "hole barrier": {"bar": "missed, with an error in a change of substrate of 0.80 eV, against a bar of 0.40 and 1.71 for predicting no change", "least_change_taken_as_resolved": "0.8 eV"}}, "failed": {"a barrier's change between two metals on one substrate": "an error of 0.44 eV, against a bar of 0.40 and 0.38 for predicting no change", "work of separation": "an error in a change of 1.04 J/m², against a bar of 0.45 and 0.54 for predicting no change"}}, "known_limit": "Against measurements of liquid metals on crystals with a gap, this method's works of separation did worse than predicting no change. They are those of ideal, clean faces, and can be many times the measured ones, above all on diamond, SiC and nitrides.", "warnings": ["Nothing tests how far the two crystals would react in time, or whether this interface could be grown. Other faces, endings or oxygen contents can give very different values."], "caution": "Some of these results are doubtful; see the notes after them.", "substrate": {"formula": "Sr2SnS4", "space_group": "Ama2", "lattice_lengths_A": [9.994, 10.327, 7.275], "face": "(100)", "cells_in_the_ending": 2, "outer_planes_before_relaxing": "Sr, S₂ at 0.5 Å, Sr₂Sn₂S₄ at 2.5 Å", "on_the_relaxed_bare_face": "each element's outermost atom lies at a depth of 0.0 Å for Sr, 0.2 Å for S and 2.0 Å for Sn", "hse06_gap_eV": 3.59, "r2scan_rvv10_gap_without_spin_orbit_coupling_eV": 3.03, "spin_orbit_coupling_included": true, "bare_ionisation_energy_eV": 5.6, "bare_electron_affinity_eV": 2.01}, "film": {"formula": "ZrSiS", "space_group": "P4/nmm", "lattice_lengths_A": [3.544, 3.544, 8.116], "face": "(001)", "cells_in_the_ending": 1, "outer_planes_before_relaxing": "S, Zr at 0.9 Å", "on_the_relaxed_bare_face": "each element's outermost atom lies at a depth of 0.0 Å for S, 1.0 Å for Zr and 3.1 Å for Si", "note": "The lattice lengths are the unstrained crystal's, and the bare levels the strained film's.", "bare_work_function_eV": 4.82}, "fit": "6 cells of ZrSiS(001) on 2 of Sr₂SnS₄(100), with [100] along [001], in 75.1 Å² and 128 atoms; the film is strained by +2.6% and −2.9% in the plane and +0.3% along its normal", "values": {"electron_barrier_eV": 2.33, "hole_barrier_eV": 1.26, "work_of_separation_J_per_m2": 0.33, "shortest_distance_across_A": 3.01, "interface_dipole_eV": 0.48}, "standard_errors": {}, "definitions": {"electron_barrier_eV": "The substrate's conduction edge less the Fermi level.", "hole_barrier_eV": "The Fermi level less the substrate's valence edge.", "work_of_separation_J_per_m2": "The energy to part the interface into two relaxed slabs, with the film still strained.", "shortest_distance_across_A": "The shortest distance between an atom of the substrate and one of the film.", "interface_dipole_eV": "How far joining raises the film's levels against the substrate's, from where a common vacuum level puts them."}, "search": ["the learned potential PET-MAD, with D3's dispersion, relaxed 32 placings, and has a work of separation of 0.34 J/m² for this one", "Sr₂SnS₄(100) is made neutral by a partly filled outer plane, and ends, before relaxing and in 2 cells of its face, in Sr, S₂ at 0.5 Å, Sr₂Sn₂S₄ at 2.5 Å", "ZrSiS ends, before relaxing and in one cell of its face, in S, Zr at 0.9 Å"], "other_endings": [], "bonding": "shortest distance across 3.01 Å (S–Sr, the film's atom first); contacts within 1.17 times their covalent radii and 0.7 Å of both atoms' shortest: S–Sr 2.7 per nm² at 3.01–3.19 Å", "structure": {"cell_A": [[4.19, 5.947, 0.0], [-8.442, 5.947, 0.0], [0.0, 0.0, 50.4]], "symbols": "Sr S S Sr Sn S S Sr Sn S S S S Sr Sr S S Sr Sn S S Sr Sn S S S S Sr Sr S S Sr Sn S S Sr Sn S S S S Sr Sr S S Sr Sn S S Sr Sn S S S S Sr S Zr Si Si Zr S S Zr Si Si Zr S S Zr Si Si Zr S S Zr Si Si Zr S S Zr Si Si Zr S S Zr Si Si Zr S S Zr Si Si Zr S S Zr Si Si Zr S S Zr Si Si Zr S S Zr Si Si Zr S S Zr Si Si Zr S S Zr Si Si Zr S", "substrate_atoms": 56, "positions_from_the_learned_potential_A": [[-4.18, 11.74, 7.2], [-5.47, 6.17, 7.49], [1.4, 6.45, 7.38], [0.52, 4.48, 9.45], [-4.41, 7.52, 9.18], [0.22, 1.63, 9.32], [-4.81, 9.91, 9.3], [-5.49, 4.1, 9.7], [-2.21, 1.81, 9.3], [-2.03, 7.35, 9.04], [-2.57, 4.15, 9.27], [-5.09, 6.59, 11.31], [1.19, 6.66, 11.3], [0.01, 0.02, 11.77], [-2.13, 6.02, 11.74], [-0.51, 3.34, 12.33], [-2.63, 9.28, 12.33], [-4.58, 8.02, 14.28], [0.32, 4.46, 14.28], [-7.08, 6.63, 14.28], [2.67, 4.9, 14.28], [-2.45, 2.07, 14.28], [-5.99, 4.46, 14.28], [-0.76, 6.63, 14.28], [-3.64, 4.9, 14.28], [-0.51, 3.34, 16.23], [-2.63, 9.28, 16.23], [4.19, 5.94, 16.78], [-2.13, 5.94, 16.78], [-5.13, 6.59, 17.33], [1.19, 6.59, 17.33], [0.65, 4.34, 19.28], [-4.35, 7.75, 19.28], [0.18, 1.51, 19.28], [-4.73, 10.11, 19.28], [-5.66, 4.34, 19.28], [-2.22, 1.81, 19.28], [-1.94, 7.46, 19.28], [-2.61, 4.17, 19.28], [-5.14, 6.57, 21.21], [1.21, 6.58, 21.22], [-8.36, 5.99, 21.84], [-2.1, 5.94, 21.8], [-0.41, 3.36, 22.27], [-2.64, 9.34, 22.2], [-4.85, 8.13, 23.82], [0.35, 4.46, 24.3], [-7.12, 6.53, 24.53], [2.66, 4.94, 24.33], [-2.31, 1.99, 24.11], [-6.16, 4.35, 24.33], [-0.67, 6.67, 24.26], [-3.77, 4.73, 24.17], [-0.71, 3.38, 26.16], [-2.91, 8.86, 25.98], [-2.36, 5.95, 26.37], [-3.91, 10.06, 43.2], [-3.55, 7.58, 42.24], [-4.96, 8.57, 40.07], [-2.5, 9.07, 40.09], [-3.91, 10.05, 37.92], [-3.55, 7.58, 37.03], [-3.91, 10.05, 35.04], [-3.55, 7.58, 34.15], [-4.96, 8.57, 31.97], [-2.51, 9.07, 32.0], [-3.91, 10.06, 29.79], [-3.55, 7.51, 28.9], [-1.1, 8.07, 43.2], [-0.73, 5.6, 42.24], [-2.14, 6.59, 40.07], [0.31, 7.08, 40.09], [-1.1, 8.07, 37.92], [-0.74, 5.59, 37.03], [-1.1, 8.07, 35.04], [-0.74, 5.59, 34.15], [-2.14, 6.59, 31.99], [0.31, 7.08, 32.0], [-1.09, 8.1, 29.85], [-0.75, 5.64, 28.91], [1.72, 6.09, 43.2], [2.08, 3.61, 42.24], [0.67, 4.6, 40.07], [3.13, 5.1, 40.09], [1.72, 6.09, 37.92], [2.08, 3.61, 37.03], [1.72, 6.09, 35.04], [2.08, 3.61, 34.15], [0.67, 4.6, 31.96], [3.13, 5.1, 31.99], [1.74, 6.1, 29.81], [2.09, 3.62, 28.84], [-6.0, 7.08, 43.2], [-5.64, 4.61, 42.24], [-7.05, 5.59, 40.07], [-4.6, 6.09, 40.09], [-6.0, 7.08, 37.92], [-5.65, 4.6, 37.03], [-6.0, 7.08, 35.04], [-5.64, 4.6, 34.15], [-7.05, 5.59, 31.97], [-4.61, 6.09, 32.02], [-6.02, 7.08, 29.82], [-5.62, 4.63, 28.86], [-3.19, 5.1, 43.2], [-2.83, 2.62, 42.24], [-4.24, 3.61, 40.07], [-1.78, 4.11, 40.09], [-3.19, 5.1, 37.92], [-2.83, 2.62, 37.03], [-3.19, 5.1, 35.04], [-2.83, 2.62, 34.15], [-4.24, 3.61, 32.0], [-1.77, 4.1, 32.0], [-3.21, 5.08, 29.91], [-2.85, 2.63, 28.85], [-0.38, 3.12, 43.2], [-0.02, 0.64, 42.24], [-1.42, 1.63, 40.07], [1.03, 2.13, 40.09], [-0.38, 3.12, 37.92], [-0.02, 0.64, 37.03], [-0.38, 3.12, 35.04], [-0.02, 0.64, 34.15], [-1.42, 1.63, 31.97], [1.03, 2.13, 31.99], [-0.37, 3.11, 29.77], [-0.02, 0.63, 28.83]], "relaxed_positions_A": [[-4.18, 11.74, 7.2], [-5.47, 6.17, 7.49], [1.4, 6.45, 7.38], [0.52, 4.48, 9.45], [-4.41, 7.52, 9.18], [0.22, 1.63, 9.32], [-4.81, 9.91, 9.3], [-5.49, 4.1, 9.7], [-2.21, 1.81, 9.3], [-2.03, 7.35, 9.04], [-2.57, 4.15, 9.27], [-5.09, 6.59, 11.31], [1.19, 6.66, 11.3], [0.01, 0.02, 11.77], [-2.13, 6.02, 11.74], [-0.51, 3.34, 12.33], [-2.63, 9.28, 12.33], [-4.58, 8.02, 14.28], [0.32, 4.46, 14.28], [-7.08, 6.63, 14.28], [2.67, 4.9, 14.28], [-2.45, 2.07, 14.28], [-5.99, 4.46, 14.28], [-0.76, 6.63, 14.28], [-3.64, 4.9, 14.28], [-0.51, 3.34, 16.23], [-2.63, 9.28, 16.23], [4.19, 5.94, 16.78], [-2.13, 5.94, 16.78], [-5.13, 6.59, 17.33], [1.19, 6.59, 17.33], [0.65, 4.34, 19.28], [-4.35, 7.75, 19.28], [0.18, 1.51, 19.28], [-4.73, 10.11, 19.28], [-5.66, 4.34, 19.28], [-2.22, 1.81, 19.28], [-1.94, 7.46, 19.28], [-2.61, 4.17, 19.28], [-5.15, 6.57, 21.22], [1.21, 6.58, 21.23], [-8.37, 6.0, 21.84], [-2.11, 5.94, 21.8], [-0.4, 3.34, 22.3], [-2.66, 9.33, 22.22], [-4.85, 8.13, 23.83], [0.35, 4.44, 24.32], [-7.12, 6.54, 24.56], [2.66, 4.94, 24.37], [-2.3, 1.98, 24.13], [-6.17, 4.35, 24.33], [-0.67, 6.65, 24.26], [-3.78, 4.72, 24.17], [-0.72, 3.39, 26.2], [-2.9, 8.87, 26.02], [-2.37, 5.94, 26.35], [-3.91, 10.06, 43.22], [-3.55, 7.58, 42.26], [-4.96, 8.57, 40.09], [-2.51, 9.06, 40.11], [-3.91, 10.05, 37.94], [-3.56, 7.58, 37.05], [-3.91, 10.05, 35.06], [-3.55, 7.57, 34.17], [-4.96, 8.57, 31.97], [-2.51, 9.07, 31.99], [-3.91, 10.06, 29.77], [-3.56, 7.5, 28.87], [-1.1, 8.07, 43.22], [-0.74, 5.59, 42.26], [-2.15, 6.58, 40.09], [0.31, 7.08, 40.11], [-1.1, 8.07, 37.94], [-0.74, 5.59, 37.05], [-1.1, 8.07, 35.06], [-0.74, 5.59, 34.17], [-2.15, 6.58, 31.99], [0.31, 7.08, 31.99], [-1.09, 8.09, 29.83], [-0.75, 5.65, 28.88], [1.71, 6.09, 43.22], [2.07, 3.61, 42.26], [0.67, 4.6, 40.09], [3.12, 5.1, 40.11], [1.71, 6.09, 37.94], [2.07, 3.61, 37.05], [1.71, 6.09, 35.06], [2.07, 3.61, 34.17], [0.67, 4.6, 31.96], [3.13, 5.09, 31.98], [1.73, 6.09, 29.79], [2.1, 3.61, 28.81], [-6.01, 7.08, 43.22], [-5.65, 4.6, 42.26], [-7.06, 5.59, 40.09], [-4.6, 6.09, 40.11], [-6.01, 7.08, 37.94], [-5.65, 4.6, 37.05], [-6.01, 7.08, 35.06], [-5.65, 4.6, 34.17], [-7.06, 5.59, 31.97], [-4.61, 6.09, 32.01], [-6.02, 7.07, 29.8], [-5.62, 4.62, 28.84], [-3.2, 5.1, 43.22], [-2.83, 2.62, 42.26], [-4.24, 3.61, 40.09], [-1.79, 4.11, 40.11], [-3.2, 5.1, 37.94], [-2.84, 2.62, 37.05], [-3.2, 5.1, 35.06], [-2.83, 2.62, 34.17], [-4.24, 3.61, 32.0], [-1.77, 4.09, 31.99], [-3.22, 5.08, 29.89], [-2.86, 2.63, 28.82], [-0.38, 3.12, 43.22], [-0.02, 0.64, 42.26], [-1.43, 1.63, 40.09], [1.03, 2.13, 40.11], [-0.38, 3.11, 37.94], [-0.02, 0.64, 37.05], [-0.38, 3.11, 35.06], [-0.02, 0.64, 34.17], [-1.42, 1.63, 31.96], [1.02, 2.13, 31.97], [-0.37, 3.11, 29.73], [-0.02, 0.62, 28.81]], "largest_force_eV_per_A": 0.022}, "notes_on_the_results": {"warnings": ["Sr₂SnS₄'s bare levels, and so the dipole, are those of its partly filled plane, and may be far from a real surface's. So may the line-up, where the crystals hardly bond.", "ZrSiS has few states at its Fermi level, which its faces, strain or doping can therefore move, and it's calculated without spin–orbit coupling."]}, "run_times": ["structure search with the learned potential PET-MAD and D3 (128 atoms): 200 s on 16 vCPUs (AMD EPYC).", "r²SCAN+rVV10 potentials and edges of a bulk crystal in our DFT code (14 atoms): 10 s on 16 vCPUs (AMD EPYC).", "HSE06 band edges of a bulk crystal in our DFT code (14 atoms): 14 s on 16 vCPUs (AMD EPYC).", "r²SCAN+rVV10 relaxation of a slab in our DFT code, 3 runs (56 to 128 atoms): 54 to 209 s each on 16 vCPUs (AMD EPYC, Intel Xeon).", "r²SCAN+rVV10 single point of a slab in our DFT code (128 atoms): 417 s on 60 vCPUs (Intel Xeon).", "r²SCAN+rVV10 single point of a slab in our DFT code, 2 runs (56 to 72 atoms): 135 to 153 s each on 16 vCPUs (AMD EPYC)."]}